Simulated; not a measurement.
{"formula": "Zr2GaTe", "space_group": "Cmcm", "property": "plasma frequency and Fermi velocity", "method": {"name": "r²SCAN+rVV10", "program": "The DFT code and BoltzTraP2 26.3.1", "known_error": "In our tests on 28 metals, its plasma frequencies missed the measured ones by 13% in the median and were mostly too high, most of all in the magnets Fe and FeSn, at 1.7 and 2.6 times the measured."}, "notes": ["BoltzTraP2 interpolated the bands from 265 irreducible k-points. The sums over the Fermi surface are at 300 K, without spin–orbit coupling. The plasma frequency is Drude's, unscreened. All electrons are taken to have one mean free path λ, which isn't calculated. Correlations that make electrons heavier are left out."], "structure": {"cell": {"a": 3.808, "b": 24.277, "c": 3.834}, "sites": [["Zr", "4c", 0, 0.0645, 0.25], ["Zr", "4c", 0, 0.3548, 0.25], ["Ga", "4c", 0, 0.4677, 0.25], ["Te", "4c", 0, 0.1915, 0.25]], "relaxed_in": "r²SCAN+rVV10", "starting_structure": "a guess, made by putting other elements into another crystal's structure, and relaxing or resizing it with learned potentials"}, "values": {"plasma_frequency_eV": 3.03, "rms_fermi_velocity_1e5_m_per_s": 4.73, "resistivity_times_mean_free_path_1e-16_ohm_m2": 26.6, "lowest_plasma_frequency_eV": 2.21, "highest_plasma_frequency_eV": 3.71, "resistivity_times_mean_free_path_along_best_axis_1e-16_ohm_m2": 17.7, "resistivity_times_mean_free_path_along_worst_axis_1e-16_ohm_m2": 51.7}, "ground_state": {"method": "r²SCAN+rVV10", "program": "dft", "energy_above_hull_meV_per_atom": 0, "magnetic_order": "none"}, "notes_on_the_results": {"notes": ["The plasma frequency is 3.71 eV along c, 2.97 along a and 2.21 along b, with a root mean square of 3.03. On their own k-mesh, these sums have 0.35 states per eV and atom at the Fermi level.", "The resistivity times λ is 17.7 × 10⁻¹⁶ Ω m² along c, 27.1 along a and 51.7 along b, with a harmonic mean of 26.6."]}, "run_times": {"this_property": ["r²SCAN+rVV10 single point with band energies, 3 runs (8 atoms, 240 k-points): from 8 s (bands at 100 k-points) to 14 s (bands at 265 k-points) on 16 vCPUs (AMD EPYC), summing to 34 s.", "BoltzTraP2, band interpolation and Boltzmann transport, 2 runs (8 atoms, 5 bands): 4 s (100 irreducible k-points) and 4 s (265 irreducible k-points) on 4 vCPUs (AMD EPYC).", "Together these used 9.6 vCPU-minutes."]}}